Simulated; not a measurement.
{"formula": "YAlTiO5", "space_group": "Pbam", "property": "band gap", "method": {"name": "HSE06, without phonons or spin–orbit coupling, but for the values that name the coupling", "program": "dft"}, "notes": ["Coordinates of k are in the reciprocal axes of the conventional cell."], "structure": {"cell": {"a": 7.351, "b": 8.407, "c": 5.659}, "sites": [["Y", "4g", 0.1411, 0.3296, 0], ["Al", "4e", 0, 0, 0.243], ["Ti", "4h", 0.1236, 0.6464, 0.5], ["O", "4f", 0, 0.5, 0.2775], ["O", "4g", 0.1599, 0.0583, 0], ["O", "4h", 0.1496, 0.0723, 0.5], ["O", "8i", 0.1084, 0.7945, 0.2511]], "relaxed_in": "r²SCAN", "starting_structure": "a guess, made by putting other elements into another crystal's structure, and relaxing or resizing it with learned potentials"}, "values": {"band_gap_eV": 5.21, "gap_type": "indirect", "valence_top_at": "zone-boundary point k = (0, 0, 0.5)", "conduction_bottom_at": "Γ", "least_direct_gap_eV": 5.26, "least_direct_gap_at": "Γ", "band_gap_with_spin_orbit_eV": 5.21}, "ground_state": {"method": "r²SCAN", "program": "dft", "energy_above_hull_meV_per_atom": 0, "band_gap_eV": 3.93, "magnetic_order": "none"}, "notes_on_the_results": {"notes": ["Spin–orbit coupling doesn't change the gap in r²SCAN on this structure, and so is taken not to change HSE06's."], "on_the_method": {"known_error": "In our tests on 35 oxides of early transition metals to which it gave over 4 eV, HSE06's gap was always wider than the measured one, mostly an edge of absorption, by 1.0 eV on average."}}, "run_times": {"this_property": ["HSE06 single point (32 atoms, 16 k-points): 22 s on 16 vCPUs (AMD EPYC).", "r²SCAN+SOC single point with band energies (32 atoms, 24 k-points, with a search for the band edges over many further k-points): 24 s on 16 vCPUs (AMD EPYC).", "Together these used 12 vCPU-minutes.", "Of these, the runs added for a study of the band edges with spin–orbit coupling (methods run: r²SCAN+SOC) used 6.4 vCPU-minutes.", "A calculation may also rest on runs that weren't added for it."]}}